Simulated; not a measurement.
{"formula": "FrYMnSe3", "space_group": "Cmcm", "property": "magnetic ground state among collinear orders", "method": {"name": "r²SCAN+rVV10", "program": "dft", "known_error": "On insulators without a U in our tests, it told rightly whether a magnet has a net moment or is an antiferromagnet in 124 of 135, missed measured ordered moments by 0.4 μB on average, and gave an order to 9 of 22 that really have none."}, "notes": ["The moments are spins alone, and a site's is that within a sphere whose radius is about 0.4 of its atom's shortest bond.", "The values with spin–orbit coupling rest on a further run, with no atom moved and the spins started along c. All the others leave it out.", "Nearly all the compounds of Fr from which the hull is built are copies of like elements' compounds, so a missing competing phase is likelier than usual.", "Without a U, the gap in r²SCAN+rVV10 of a compound with moments on an open d shell can be several times too narrow."], "caution": "Some of these results are doubtful; see the notes after them.", "structure": {"cell": {"a": 4.178, "b": 16.089, "c": 11.035}, "sites": [["Fr", "4c", 0, 0.2606, 0.25], ["Y", "4a", 0, 0, 0], ["Mn", "4c", 0, 0.5407, 0.25], ["Se", "4c", 0, 0.9492, 0.25], ["Se", "8f", 0, 0.3828, 0.5545]], "relaxed_in": "r²SCAN+rVV10", "starting_structure": "a guess, made by putting other elements into another crystal's structure, with its cell estimated from like compounds, by learned potentials and a fit to DFT's volumes"}, "values": {"magnetic_order": "antiferromagnetic", "kind_of_order_is_decided_in_this_method": true, "net_moment_μB_per_formula_unit": 0.0, "site_moments_μB": {"Mn": [4.14, -4.14]}, "with_spin_orbit": {"sizes_of_spin_moments_μB": {"Mn": 4.13}}, "without_it_on_the_same_k_points": {"sizes_of_spin_moments_μB": {"Mn": 4.14}}, "list_of_orders": [{"order": "the ground state's order (spins opposed in all of the Mn–Mn pairs at 4.20 Å, none at 5.68 Å and half at 8.31 Å)", "energy_meV_per_magnetic_atom": -65}, {"order": "spins opposed in all of the Mn–Mn pairs at 4.20 Å, half at 5.68 Å and half at 8.31 Å", "energy_meV_per_magnetic_atom": -55}, {"order": "spins opposed in all of the Mn–Mn pairs at 4.20 Å, all at 5.68 Å and half at 8.31 Å", "energy_meV_per_magnetic_atom": -47}, {"order": "spins opposed in none of the Mn–Mn pairs at 4.20 Å, all at 5.68 Å and none at 8.31 Å", "energy_meV_per_magnetic_atom": -34}, {"order": "parallel spins", "energy_meV_per_magnetic_atom": 0}]}, "ground_state": {"method": "r²SCAN+rVV10", "program": "dft", "energy_above_hull_meV_per_atom": 0}, "notes_on_the_results": {"notes": ["By their coarse meshes of k-points, the list's energies can be several meV off.", "Spins are opposed in all of the Mn–Mn pairs at 4.18 Å and in none at 5.67 Å. The spins form alternating (110) layers, 4.0 Å apart.", "This is the lowest state found from nine collinear starts. The list's distances and energies, per Mn, are from rougher runs with fewer k-points, on the structure relaxed from parallel spins. With the two compared states relaxed and with the full k-points, this state lies 66 meV per Mn below parallel spins. The list leaves out further states, from −33 up."]}}